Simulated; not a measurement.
{"material": "Fm-3m CaSe(100) on Imma Zn₂SnO₄(010) [spinel (110)]", "family": "junctions of semiconductors and insulators", "design": {"substrate": "Zn2SnO4", "film": "CaSe", "fit": 1}, "method": "One abrupt interface between two stoichiometric slabs in vacuum, at 0 K, with the film strained to the substrate. Indices are on the axes of each space group's standard setting. Each crystal was relaxed beforehand in r²SCAN+rVV10 in VASP. The learned potential PET-MAD ranked its faces and endings, and with D3 chose the arrangement, and but for magnetic metals and some other magnets set the film's thinning and inner displacements and each slab's far face, which DFT holds as they are. r²SCAN+rVV10 in our DFT code (PAW, 480 eV, dipole correction) relaxed up to 6 Å on each side of the interface, and the same atoms of each slab alone, for up to three pairs of endings. The values are those of the pair with the highest work of separation less the cost of its two cuts, which is the potential's less what the bare slabs gain in DFT. Band edges are those of the unstrained bulk crystals in HSE06, plus any spin–orbit shift from r²SCAN in VASP, lined up by the atoms' potentials in each slab's middle, and followed to the interface along any field there.", "check_against_measurements": {"summary": "The valence offsets were compared with published measurements on 103 pairs, whatever face was measured, and the conduction offsets on 40, many of them derived from measured gaps. They were 0.91 and 0.93 eV off (root mean square). Half of the valence offsets were within 0.38 eV, but 19 missed by over 1 eV, and the worst by 3.9 eV. Sorted afterwards, those with a face that is said to be made neutral by a partly filled plane, or with a warning of a field, did no better than predicting no change, and those with a gap of over 6 eV were about 1.2 eV off. The work and the dipole are unchecked. About a fifth of the library was added after this comparison: most of its magnets, ordered alloys and semimetals, every crystal of over 24 atoms, and those with Pr, Nd or a noble gas.", "properties": {"valence offset": {"bar": "missed, with a mean error in a change of 0.92 eV, against a bar of 0.35 and 1.76 for predicting no change", "least_change_taken_as_resolved": "0.95 eV"}, "conduction offset": {"bar": "missed, with a mean error in a change of 0.70 eV, against a bar of 0.35 and 1.42 for predicting no change", "least_change_taken_as_resolved": "0.95 eV"}}}, "known_limit": "Our DFT code often warns that a k-mesh, which is shifted off Γ, lacks the crystal's symmetry. For 107 bulk crystals with that warning, the HSE06 gaps were within 0.1 eV of VASP's. Its effect on the slabs is untested.", "warnings": ["Zn₂SnO₄ is a small ordered cell, which stands for a crystal whose mixed atoms are usually disordered. Its gap and band edges may differ from a random one's by a few tenths of an eV.", "Nothing tests how far the two crystals would react in time, or whether this interface could be grown. Other faces, endings or oxygen contents can give very different values."], "caution": "Some of these results are doubtful; see the notes after them.", "substrate": {"formula": "Zn2SnO4", "space_group": "Imma", "lattice_lengths_A": [5.984, 6.236, 8.66], "face": "(010)", "cells_in_the_ending": 1, "outer_planes_before_relaxing": "Sn₂O₄, Zn₄O₄ at 1.7 Å", "on_the_relaxed_bare_face": "each element's outermost atom lies at a depth of 0.0 Å for O, 0.2 Å for Sn and 1.5 Å for Zn", "hse06_gap_eV": 2.82, "r2scan_rvv10_gap_without_spin_orbit_coupling_eV": 1.53, "spin_orbit_coupling_included": true, "bare_ionisation_energy_eV": 7.07, "bare_electron_affinity_eV": 4.26}, "film": {"formula": "CaSe", "space_group": "Fm-3m", "lattice_lengths_A": [5.92, 5.92, 5.92], "face": "(100)", "cells_in_the_ending": 1, "outer_planes_before_relaxing": "CaSe, CaSe at 3.0 Å", "on_the_relaxed_bare_face": "each element's outermost atom lies at a depth of 0.0 Å for Se and 0.1 Å for Ca", "note": "The lattice lengths are the unstrained crystal's, and the bare levels the strained film's.", "hse06_gap_eV": 2.85, "r2scan_rvv10_gap_without_spin_orbit_coupling_eV": 2.46, "spin_orbit_coupling_included": true, "bare_ionisation_energy_eV": 5.01, "bare_electron_affinity_eV": 2.16}, "fit": "6 cells of CaSe(100) on 2 of Zn₂SnO₄(010), with [001] along [100], in 103.6 Å² and 308 atoms; the film is strained by +1.1% and −2.5% in the plane and +0.5% along its normal", "values": {"valence_offset_eV": 1.61, "conduction_offset_eV": 1.64, "work_of_separation_J_per_m2": 1.11, "shortest_distance_across_A": 2.24, "interface_dipole_eV": -0.46, "alignment": "staggered (type II), with the lower conduction edge in Zn₂SnO₄ and the higher valence edge in CaSe"}, "standard_errors": {}, "definitions": {"valence_offset_eV": "The film's valence edge less the substrate's.", "conduction_offset_eV": "The film's conduction edge less the substrate's.", "work_of_separation_J_per_m2": "The energy to part the interface into two relaxed slabs, with the film still strained.", "shortest_distance_across_A": "The shortest distance between an atom of the substrate and one of the film.", "interface_dipole_eV": "How far joining raises the film's levels against the substrate's, from where a common vacuum level puts them."}, "search": ["the learned potential PET-MAD, with D3's dispersion, relaxed 32 placings of 2 pairs of endings, and has a work of separation of 1.10 J/m² for this one", "Zn₂SnO₄ ends, before relaxing and in one cell of its face, in Sn₂O₄, Zn₄O₄ at 1.7 Å", "CaSe ends, before relaxing and in one cell of its face, in CaSe, CaSe at 3.0 Å", "Zn₂SnO₄'s indices are on its ordered cell's axes, and its (010) is the (110) face of its parent spinel"], "other_endings": ["in the same DFT with Zn₂SnO₄ ending in Zn₄O₄, Sn₂O₄ at 1.6 Å, which ranks 0.40 J/m² behind: valence offset +1.28 eV, conduction offset +1.31 eV, dipole −0.86 eV and work of separation 0.71 J/m², with a bare ionisation energy of 7.14 eV for Zn₂SnO₄ and Ca–O nearest across (its joined cell's furthest atom, of Zn, moved 0.65 Å)"], "bonding": "shortest distance across 2.24 Å (Ca–O, the film's atom first); contacts within 1.17 times their covalent radii and 0.7 Å of both atoms' shortest: Ca–O 7.7 per nm² at 2.24–2.53 Å, Se–Sn 3.9 per nm² at 2.66–2.70 Å", "structure": {"cell_A": [[5.984, 0.0, 0.0], [0.0, 17.319, 0.0], [0.0, 0.0, 57.6]], "symbols": "Zn Zn Zn Zn O O O O O O Sn Sn O O Zn Zn Zn Zn O O O O O O Sn Sn O O Zn Zn Zn Zn O O O O O O Sn Sn O O Zn Zn Zn Zn O O O O O O Sn Sn O O Zn Zn Zn Zn O O O O O O Sn Sn O O Zn Zn Zn Zn O O O O O O Sn Sn O O Zn Zn Zn Zn O O O O O O Sn Sn O O Zn Zn Zn Zn O O O O O O Sn Sn O O Zn Zn Zn Zn O O O O O O Sn Sn O O Zn Zn Zn Zn O O O O O O Sn Sn O O Zn Zn Zn Zn O O O O O O Sn Sn O O Zn Zn Zn Zn O O O O O O Sn Sn O O Zn Zn Zn Zn O O O O O O Sn Sn O O Zn Zn Zn Zn O O O O O O Sn Sn O O Zn Zn Zn Zn O O O O O O Sn Sn O O Zn Zn Zn Zn O O O O O O Sn Sn O O Ca Se Ca Se Ca Se Ca Se Ca Se Ca Se Ca Se Ca Se Ca Se Ca Se Ca Se Ca Se Ca Se Ca Se Ca Se Ca Se Ca Se Ca Se Ca Se Ca Se Ca Se Ca Se Ca Se Ca Se Ca Se Ca Se Ca Se Ca Se Ca Se Ca Se Ca Se Ca Se Ca Se Ca Se Ca Se Ca Se Ca Se Ca Se Ca Se Ca Se Ca Se Ca Se", "substrate_atoms": 224, "positions_from_the_learned_potential_A": [[1.5, 6.5, 7.19], [4.49, 6.49, 7.18], [0.0, 3.57, 7.38], [2.99, 0.75, 7.38], [1.45, 8.42, 6.95], [1.54, 4.57, 6.95], [4.53, 8.42, 6.95], [4.45, 4.57, 6.95], [2.99, 6.36, 8.5], [0.0, 6.63, 8.5], [2.99, 4.29, 8.34], [0.0, 0.03, 8.34], [2.99, 2.26, 8.53], [5.98, 2.07, 8.52], [4.49, 2.16, 10.04], [1.5, 2.16, 10.04], [2.99, 7.51, 10.07], [0.0, 5.48, 10.07], [4.38, 4.27, 9.99], [4.59, 0.06, 9.99], [1.6, 4.27, 9.99], [1.39, 0.06, 9.99], [5.98, 2.04, 11.46], [2.99, 2.29, 11.47], [0.0, 0.0, 11.54], [2.99, 4.33, 11.54], [0.0, 6.62, 11.65], [2.99, 6.37, 11.65], [1.5, 6.49, 13.1], [4.49, 6.49, 13.1], [0.0, 3.11, 13.1], [2.99, 1.22, 13.1], [1.4, 8.65, 13.1], [1.59, 4.34, 13.1], [4.59, 8.65, 13.1], [4.39, 4.34, 13.1], [2.99, 6.37, 14.56], [5.98, 6.62, 14.56], [2.99, 4.33, 14.66], [5.98, 0.0, 14.66], [2.99, 2.29, 14.77], [5.98, 2.04, 14.77], [4.49, 2.16, 16.22], [1.5, 2.16, 16.22], [2.99, 7.44, 16.22], [0.0, 5.55, 16.22], [4.39, 4.32, 16.22], [4.59, 0.01, 16.22], [1.59, 4.32, 16.22], [1.4, 0.01, 16.22], [0.0, 2.04, 17.68], [2.99, 2.29, 17.68], [0.0, 0.0, 17.78], [2.99, 4.33, 17.78], [5.98, 6.62, 17.89], [2.99, 6.37, 17.89], [1.5, 6.49, 19.34], [4.49, 6.49, 19.34], [5.98, 3.11, 19.34], [2.99, 1.22, 19.34], [1.4, 8.65, 19.34], [1.59, 4.34, 19.34], [4.59, 8.65, 19.34], [4.39, 4.34, 19.34], [2.99, 6.37, 20.79], [5.98, 6.62, 20.79], [2.99, 4.33, 20.9], [0.0, 0.0, 20.9], [2.99, 2.29, 21.0], [0.0, 2.04, 21.0], [4.49, 2.16, 22.46], [1.5, 2.16, 22.46], [2.99, 7.44, 22.46], [0.0, 5.55, 22.46], [4.39, 4.32, 22.46], [4.59, 0.01, 22.46], [1.59, 4.32, 22.46], [1.4, 0.01, 22.46], [0.0, 2.04, 23.91], [2.99, 2.29, 23.91], [0.0, 0.0, 24.02], [2.99, 4.33, 24.02], [0.0, 6.62, 24.12], [2.99, 6.37, 24.12], [1.47, 6.48, 25.5], [4.48, 6.51, 25.58], [5.98, 3.06, 25.6], [3.0, 1.23, 25.58], [1.38, 8.71, 25.6], [1.58, 4.27, 25.58], [4.59, 8.69, 25.58], [4.39, 4.3, 25.56], [2.9, 6.31, 26.92], [0.04, 6.65, 26.97], [2.98, 4.27, 27.09], [0.01, 0.04, 27.17], [3.07, 2.25, 27.37], [0.12, 2.11, 27.4], [4.62, 2.23, 28.86], [1.64, 1.95, 28.76], [2.58, 7.56, 28.33], [0.09, 5.52, 28.55], [4.4, 4.53, 28.52], [4.72, 0.22, 28.73], [1.66, 4.23, 28.78], [1.63, 17.13, 28.42], [1.46, 1.22, 30.59], [4.22, 3.12, 30.63], [1.22, 16.57, 30.35], [3.09, 4.66, 30.16], [0.21, 6.55, 30.2], [3.06, 6.7, 30.13], [1.5, 15.16, 7.19], [4.49, 15.15, 7.18], [0.0, 12.23, 7.38], [2.99, 9.41, 7.38], [1.45, 17.08, 6.95], [1.54, 13.23, 6.95], [4.53, 17.08, 6.95], [4.45, 13.23, 6.95], [2.99, 15.02, 8.5], [0.0, 15.29, 8.5], [2.99, 12.95, 8.34], [0.0, 8.69, 8.34], [2.99, 10.92, 8.53], [5.98, 10.72, 8.52], [4.49, 10.82, 10.04], [1.5, 10.82, 10.04], [2.99, 16.17, 10.07], [0.0, 14.14, 10.07], [4.38, 12.93, 9.99], [4.59, 8.72, 9.99], [1.6, 12.93, 9.99], [1.39, 8.72, 9.99], [5.98, 10.7, 11.46], [2.99, 10.95, 11.47], [0.0, 8.66, 11.54], [2.99, 12.99, 11.54], [0.0, 15.28, 11.65], [2.99, 15.03, 11.65], [1.5, 15.15, 13.1], [4.49, 15.15, 13.1], [0.0, 11.77, 13.1], [2.99, 9.88, 13.1], [1.4, 17.31, 13.1], [1.59, 13.0, 13.1], [4.59, 17.31, 13.1], [4.39, 13.0, 13.1], [2.99, 15.03, 14.56], [5.98, 15.28, 14.56], [2.99, 12.99, 14.66], [5.98, 8.66, 14.66], [2.99, 10.95, 14.77], [5.98, 10.7, 14.77], [4.49, 10.82, 16.22], [1.5, 10.82, 16.22], [2.99, 16.1, 16.22], [0.0, 14.21, 16.22], [4.39, 12.98, 16.22], [4.59, 8.67, 16.22], [1.59, 12.98, 16.22], [1.4, 8.67, 16.22], [0.0, 10.7, 17.68], [2.99, 10.95, 17.68], [0.0, 8.66, 17.78], [2.99, 12.99, 17.78], [5.98, 15.28, 17.89], [2.99, 15.03, 17.89], [1.5, 15.15, 19.34], [4.49, 15.15, 19.34], [5.98, 11.77, 19.34], [2.99, 9.88, 19.34], [1.4, 17.31, 19.34], [1.59, 13.0, 19.34], [4.59, 17.31, 19.34], [4.39, 13.0, 19.34], [2.99, 15.03, 20.79], [5.98, 15.28, 20.79], [2.99, 12.99, 20.9], [0.0, 8.66, 20.9], [2.99, 10.95, 21.0], [0.0, 10.7, 21.0], [4.49, 10.82, 22.46], [1.5, 10.82, 22.46], [2.99, 16.1, 22.46], [0.0, 14.21, 22.46], [4.39, 12.98, 22.46], [4.59, 8.67, 22.46], [1.59, 12.98, 22.46], [1.4, 8.67, 22.46], [0.0, 10.7, 23.91], [2.99, 10.95, 23.91], [0.0, 8.66, 24.02], [2.99, 12.99, 24.02], [0.0, 15.28, 24.12], [2.99, 15.03, 24.12], [1.51, 15.17, 25.58], [4.52, 15.14, 25.5], [0.01, 11.72, 25.6], [2.99, 9.89, 25.58], [1.39, 0.03, 25.58], [1.59, 12.96, 25.57], [4.6, 0.05, 25.6], [4.4, 12.93, 25.58], [3.08, 14.97, 26.92], [5.95, 15.31, 26.97], [3.0, 12.93, 27.09], [5.97, 8.7, 27.17], [2.92, 10.91, 27.37], [5.87, 10.77, 27.4], [4.35, 10.61, 28.76], [1.37, 10.88, 28.86], [3.41, 16.22, 28.31], [5.9, 14.19, 28.55], [4.34, 12.89, 28.78], [4.35, 8.47, 28.41], [1.59, 13.19, 28.53], [1.26, 8.87, 28.74], [4.56, 9.88, 30.59], [1.79, 11.77, 30.64], [4.79, 7.91, 30.34], [2.91, 13.32, 30.15], [5.79, 15.22, 30.2], [2.95, 15.35, 30.13], [1.52, 1.3, 50.54], [4.51, 1.31, 50.65], [4.51, 1.3, 47.68], [1.52, 1.3, 47.64], [1.52, 1.3, 44.69], [4.51, 1.3, 44.69], [4.51, 1.3, 41.72], [1.52, 1.3, 41.72], [1.52, 1.3, 38.74], [4.51, 1.3, 38.74], [4.57, 1.25, 35.79], [1.58, 1.35, 35.81], [1.75, 1.36, 32.81], [4.7, 1.08, 32.98], [1.52, 7.08, 50.54], [4.51, 7.08, 50.65], [4.51, 7.08, 47.68], [1.52, 7.08, 47.64], [1.52, 7.08, 44.69], [4.51, 7.08, 44.69], [4.51, 7.08, 41.72], [1.52, 7.08, 41.72], [1.52, 7.08, 38.74], [4.51, 7.08, 38.74], [4.54, 7.1, 35.78], [1.55, 7.04, 35.83], [1.54, 7.09, 32.06], [4.52, 7.06, 32.86], [4.51, 4.19, 50.54], [1.52, 4.19, 50.65], [1.52, 4.19, 47.68], [4.51, 4.19, 47.64], [4.51, 4.19, 44.69], [1.52, 4.19, 44.69], [1.52, 4.19, 41.72], [4.51, 4.19, 41.72], [4.51, 4.19, 38.74], [1.52, 4.19, 38.74], [1.63, 4.24, 35.79], [4.62, 4.19, 35.72], [4.82, 3.84, 32.72], [1.79, 4.27, 32.53], [1.52, 12.85, 50.54], [4.51, 12.85, 50.65], [4.51, 12.85, 47.68], [1.52, 12.85, 47.64], [1.52, 12.85, 44.69], [4.51, 12.85, 44.69], [4.51, 12.85, 41.72], [1.52, 12.85, 41.72], [1.52, 12.85, 38.74], [4.51, 12.85, 38.74], [4.39, 12.9, 35.79], [1.4, 12.85, 35.72], [1.2, 12.5, 32.72], [4.22, 12.93, 32.53], [4.51, 9.96, 50.54], [1.52, 9.96, 50.65], [1.52, 9.96, 47.68], [4.51, 9.96, 47.64], [4.51, 9.96, 44.69], [1.52, 9.96, 44.69], [1.52, 9.96, 41.72], [4.51, 9.96, 41.72], [4.51, 9.96, 38.74], [1.52, 9.96, 38.74], [1.46, 9.9, 35.8], [4.44, 10.01, 35.81], [4.26, 10.02, 32.81], [1.32, 9.74, 32.99], [4.51, 15.74, 50.54], [1.52, 15.74, 50.65], [1.52, 15.74, 47.68], [4.51, 15.74, 47.64], [4.51, 15.74, 44.69], [1.52, 15.74, 44.69], [1.52, 15.74, 41.72], [4.51, 15.74, 41.72], [4.51, 15.74, 38.74], [1.52, 15.74, 38.74], [1.49, 15.76, 35.78], [4.48, 15.7, 35.83], [4.47, 15.75, 32.06], [1.49, 15.72, 32.86]], "relaxed_positions_A": [[1.5, 6.5, 7.19], [4.49, 6.49, 7.18], [0.0, 3.57, 7.38], [2.99, 0.75, 7.38], [1.45, 8.42, 6.95], [1.54, 4.57, 6.95], [4.53, 8.42, 6.95], [4.45, 4.57, 6.95], [2.99, 6.36, 8.5], [0.0, 6.63, 8.5], [2.99, 4.29, 8.34], [0.0, 0.03, 8.34], [2.99, 2.26, 8.53], [5.98, 2.07, 8.52], [4.49, 2.16, 10.04], [1.5, 2.16, 10.04], [2.99, 7.51, 10.07], [0.0, 5.48, 10.07], [4.38, 4.27, 9.99], [4.59, 0.06, 9.99], [1.6, 4.27, 9.99], [1.39, 0.06, 9.99], [5.98, 2.04, 11.46], [2.99, 2.29, 11.47], [0.0, 0.0, 11.54], [2.99, 4.33, 11.54], [0.0, 6.62, 11.65], [2.99, 6.37, 11.65], [1.5, 6.49, 13.1], [4.49, 6.49, 13.1], [0.0, 3.11, 13.1], [2.99, 1.22, 13.1], [1.4, 8.65, 13.1], [1.59, 4.34, 13.1], [4.59, 8.65, 13.1], [4.39, 4.34, 13.1], [2.99, 6.37, 14.56], [5.98, 6.62, 14.56], [2.99, 4.33, 14.66], [5.98, 0.0, 14.66], [2.99, 2.29, 14.77], [5.98, 2.04, 14.77], [4.49, 2.16, 16.22], [1.5, 2.16, 16.22], [2.99, 7.44, 16.22], [0.0, 5.55, 16.22], [4.39, 4.32, 16.22], [4.59, 0.01, 16.22], [1.59, 4.32, 16.22], [1.4, 0.01, 16.22], [0.0, 2.04, 17.68], [2.99, 2.29, 17.68], [0.0, 0.0, 17.78], [2.99, 4.33, 17.78], [5.98, 6.62, 17.89], [2.99, 6.37, 17.89], [1.5, 6.49, 19.34], [4.49, 6.49, 19.34], [5.98, 3.11, 19.34], [2.99, 1.22, 19.34], [1.4, 8.65, 19.34], [1.59, 4.34, 19.34], [4.59, 8.65, 19.34], [4.39, 4.34, 19.34], [2.99, 6.37, 20.79], [5.98, 6.62, 20.79], [2.99, 4.33, 20.9], [0.0, 0.0, 20.9], [2.99, 2.29, 21.0], [0.0, 2.04, 21.0], [4.49, 2.16, 22.46], [1.5, 2.16, 22.46], [2.99, 7.44, 22.46], [0.0, 5.55, 22.46], [4.39, 4.32, 22.46], [4.59, 0.01, 22.46], [1.59, 4.32, 22.46], [1.4, 0.01, 22.46], [0.0, 2.04, 23.91], [2.99, 2.29, 23.91], [0.0, 0.0, 24.02], [2.99, 4.33, 24.02], [0.0, 6.62, 24.12], [2.99, 6.37, 24.12], [1.46, 6.48, 25.51], [4.48, 6.52, 25.6], [5.98, 3.07, 25.61], [3.0, 1.23, 25.6], [1.38, 8.71, 25.59], [1.59, 4.27, 25.57], [4.59, 8.69, 25.57], [4.39, 4.3, 25.56], [2.9, 6.31, 26.91], [0.04, 6.66, 26.96], [2.99, 4.27, 27.1], [0.01, 0.05, 27.17], [3.07, 2.26, 27.36], [0.12, 2.11, 27.39], [4.62, 2.22, 28.88], [1.65, 1.94, 28.77], [2.59, 7.56, 28.33], [0.1, 5.52, 28.55], [4.39, 4.55, 28.52], [4.71, 0.22, 28.71], [1.67, 4.22, 28.77], [1.62, 17.12, 28.41], [1.45, 1.21, 30.59], [4.21, 3.11, 30.62], [1.21, 16.56, 30.35], [3.08, 4.67, 30.16], [0.23, 6.57, 30.18], [3.06, 6.7, 30.12], [1.5, 15.16, 7.19], [4.49, 15.15, 7.18], [0.0, 12.23, 7.38], [2.99, 9.41, 7.38], [1.45, 17.08, 6.95], [1.54, 13.23, 6.95], [4.53, 17.08, 6.95], [4.45, 13.23, 6.95], [2.99, 15.02, 8.5], [0.0, 15.29, 8.5], [2.99, 12.95, 8.34], [0.0, 8.69, 8.34], [2.99, 10.92, 8.53], [5.98, 10.72, 8.52], [4.49, 10.82, 10.04], [1.5, 10.82, 10.04], [2.99, 16.17, 10.07], [0.0, 14.14, 10.07], [4.38, 12.93, 9.99], [4.59, 8.72, 9.99], [1.6, 12.93, 9.99], [1.39, 8.72, 9.99], [5.98, 10.7, 11.46], [2.99, 10.95, 11.47], [0.0, 8.66, 11.54], [2.99, 12.99, 11.54], [0.0, 15.28, 11.65], [2.99, 15.03, 11.65], [1.5, 15.15, 13.1], [4.49, 15.15, 13.1], [0.0, 11.77, 13.1], [2.99, 9.88, 13.1], [1.4, 17.31, 13.1], [1.59, 13.0, 13.1], [4.59, 17.31, 13.1], [4.39, 13.0, 13.1], [2.99, 15.03, 14.56], [5.98, 15.28, 14.56], [2.99, 12.99, 14.66], [5.98, 8.66, 14.66], [2.99, 10.95, 14.77], [5.98, 10.7, 14.77], [4.49, 10.82, 16.22], [1.5, 10.82, 16.22], [2.99, 16.1, 16.22], [0.0, 14.21, 16.22], [4.39, 12.98, 16.22], [4.59, 8.67, 16.22], [1.59, 12.98, 16.22], [1.4, 8.67, 16.22], [0.0, 10.7, 17.68], [2.99, 10.95, 17.68], [0.0, 8.66, 17.78], [2.99, 12.99, 17.78], [5.98, 15.28, 17.89], [2.99, 15.03, 17.89], [1.5, 15.15, 19.34], [4.49, 15.15, 19.34], [5.98, 11.77, 19.34], [2.99, 9.88, 19.34], [1.4, 17.31, 19.34], [1.59, 13.0, 19.34], [4.59, 17.31, 19.34], [4.39, 13.0, 19.34], [2.99, 15.03, 20.79], [5.98, 15.28, 20.79], [2.99, 12.99, 20.9], [0.0, 8.66, 20.9], [2.99, 10.95, 21.0], [0.0, 10.7, 21.0], [4.49, 10.82, 22.46], [1.5, 10.82, 22.46], [2.99, 16.1, 22.46], [0.0, 14.21, 22.46], [4.39, 12.98, 22.46], [4.59, 8.67, 22.46], [1.59, 12.98, 22.46], [1.4, 8.67, 22.46], [0.0, 10.7, 23.91], [2.99, 10.95, 23.91], [0.0, 8.66, 24.02], [2.99, 12.99, 24.02], [0.0, 15.28, 24.12], [2.99, 15.03, 24.12], [1.51, 15.17, 25.6], [4.52, 15.14, 25.51], [0.01, 11.73, 25.61], [2.99, 9.89, 25.6], [1.39, 0.03, 25.57], [1.59, 12.96, 25.56], [4.61, 0.05, 25.59], [4.4, 12.92, 25.57], [3.09, 14.97, 26.91], [5.94, 15.32, 26.96], [3.0, 12.93, 27.1], [5.97, 8.71, 27.17], [2.92, 10.92, 27.37], [5.87, 10.77, 27.39], [4.34, 10.6, 28.77], [1.37, 10.88, 28.88], [3.4, 16.22, 28.32], [5.89, 14.18, 28.56], [4.33, 12.89, 28.77], [4.37, 8.46, 28.41], [1.6, 13.21, 28.52], [1.28, 8.88, 28.72], [4.55, 9.87, 30.59], [1.79, 11.77, 30.62], [4.78, 7.9, 30.35], [2.92, 13.33, 30.16], [5.76, 15.23, 30.18], [2.94, 15.36, 30.12], [1.51, 1.29, 50.51], [4.5, 1.29, 50.63], [4.5, 1.29, 47.66], [1.51, 1.29, 47.61], [1.51, 1.28, 44.67], [4.5, 1.28, 44.67], [4.5, 1.28, 41.7], [1.51, 1.28, 41.7], [1.51, 1.28, 38.72], [4.5, 1.28, 38.72], [4.56, 1.23, 35.78], [1.57, 1.33, 35.77], [1.74, 1.33, 32.81], [4.69, 1.07, 32.94], [1.51, 7.06, 50.51], [4.5, 7.06, 50.63], [4.5, 7.06, 47.66], [1.51, 7.06, 47.61], [1.51, 7.06, 44.67], [4.5, 7.06, 44.67], [4.5, 7.06, 41.7], [1.51, 7.06, 41.7], [1.51, 7.06, 38.72], [4.5, 7.06, 38.72], [4.53, 7.08, 35.79], [1.53, 7.02, 35.77], [1.53, 7.07, 32.09], [4.51, 7.02, 32.84], [4.5, 4.17, 50.51], [1.51, 4.17, 50.63], [1.51, 4.17, 47.66], [4.5, 4.17, 47.61], [4.5, 4.17, 44.67], [1.51, 4.17, 44.67], [1.51, 4.17, 41.7], [4.5, 4.17, 41.7], [4.5, 4.17, 38.72], [1.51, 4.17, 38.72], [1.61, 4.21, 35.81], [4.6, 4.17, 35.67], [4.81, 3.84, 32.71], [1.79, 4.25, 32.49], [1.51, 12.83, 50.51], [4.5, 12.83, 50.63], [4.5, 12.83, 47.66], [1.51, 12.83, 47.61], [1.51, 12.83, 44.67], [4.5, 12.83, 44.67], [4.5, 12.83, 41.7], [1.51, 12.83, 41.7], [1.51, 12.83, 38.72], [4.5, 12.83, 38.72], [4.4, 12.87, 35.81], [1.41, 12.83, 35.67], [1.19, 12.5, 32.71], [4.22, 12.91, 32.49], [4.5, 9.95, 50.51], [1.51, 9.95, 50.63], [1.51, 9.95, 47.66], [4.5, 9.95, 47.61], [4.5, 9.94, 44.67], [1.51, 9.94, 44.67], [1.51, 9.94, 41.7], [4.5, 9.94, 41.7], [4.5, 9.94, 38.72], [1.51, 9.94, 38.72], [1.45, 9.89, 35.78], [4.43, 9.99, 35.77], [4.27, 9.99, 32.81], [1.32, 9.73, 32.94], [4.5, 15.72, 50.51], [1.51, 15.72, 50.63], [1.51, 15.72, 47.66], [4.5, 15.72, 47.61], [4.5, 15.72, 44.67], [1.51, 15.72, 44.67], [1.51, 15.72, 41.7], [4.5, 15.72, 41.7], [4.5, 15.72, 38.72], [1.51, 15.72, 38.72], [1.48, 15.74, 35.79], [4.47, 15.68, 35.77], [4.47, 15.73, 32.09], [1.49, 15.68, 32.84]], "largest_force_eV_per_A": 0.061}, "notes_on_the_results": {"warnings": ["The joined cell has rearranged, moving an atom of O in Zn₂SnO₄ by 1.7 Å, and another search could end elsewhere."]}, "run_times": ["structure search with the learned potential PET-MAD and D3 (308 atoms): 1,240 s on 16 vCPUs (AMD EPYC).", "r²SCAN+rVV10 potentials and edges of a bulk crystal in our DFT code, 2 runs (2 to 14 atoms): 9 to 10 s each on 16 vCPUs (AMD EPYC).", "HSE06 band edges of a bulk crystal in our DFT code, 2 runs (2 to 14 atoms): 5 to 15 s each on 16 vCPUs (AMD EPYC).", "r²SCAN+rVV10 relaxation of a slab in our DFT code, 2 runs (308 atoms): 2,124 to 2,622 s each on 60 vCPUs (AMD EPYC).", "r²SCAN+rVV10 single point of a slab in our DFT code, 2 runs (308 atoms): 429 to 459 s each on 60 vCPUs (AMD EPYC, Intel Xeon).", "r²SCAN+rVV10 relaxation of a slab in our DFT code, 3 runs (84 to 224 atoms): 119 to 582 s each on 16 vCPUs (AMD EPYC).", "r²SCAN+rVV10 single point of a slab in our DFT code, 3 runs (84 to 224 atoms): 87 to 324 s each on 16 vCPUs (AMD EPYC, Intel Xeon)."]}